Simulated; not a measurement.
{"formula": "CsTlTiO3", "space_group": "Cmcm", "property": "effective masses", "method": {"name": "r²SCAN without spin–orbit coupling or phonons, as the bare bands' conductivity masses, averaged over each edge's carriers at 300 K", "program": "The DFT code and BoltzTraP2 26.3.1", "known_error": "In our tests against HSE06 with spin–orbit coupling, r²SCAN's mean masses were 8% off for the electrons of 12 semiconductors and 13% off for the holes of nine, which were mostly too light."}, "notes": ["A carrier's mass is the harmonic mean over directions.", "The distance to the next band is the least at one k-point, among the states within 0.1 eV of the edge.", "Spin–orbit coupling on its heavy atoms can change the masses markedly.", "Coordinates of k are in the reciprocal axes of the conventional cell.", "The remaining notes are on the crystal's structure and ground state.", "In a wide-gap oxide of Ti, V, Nb, Ta, Mo or W, the gap in r²SCAN is typically 0 to 15% below the measured edge of absorption, by our tests."], "values": {"electron_mass_mₑ": 1.7, "electron_masses_by_direction_mₑ": {"along c": 1.2, "along a": 1.6, "along b": 2.9}, "electron_density_of_states_mass_mₑ": 1.7, "effective_density_of_conduction_states_at_300_K_per_cm3": 5.3e+19, "conduction_bottom_at": "zone-boundary point k = (0, 1, 0)", "distance_to_the_next_conduction_band_eV": 0.61, "hole_mass_mₑ": 2.3, "hole_masses_by_direction_mₑ": {"along a": 1.1, "along c": 3.7, "along b": 10}, "hole_density_of_states_mass_mₑ": 6.6, "effective_density_of_valence_states_at_300_K_per_cm3": 4.2e+20, "valence_top_at": "near k = (0.45, 0.15, 0.35)", "distance_to_the_next_valence_band_eV": 0.0}, "structure": {"cell": {"a": 5.77, "b": 15.424, "c": 5.459}, "sites": [["Cs", "4c", 0, 0.2448, 0.25], ["Tl", "4c", 0, 0.5852, 0.25], ["Ti", "4c", 0, 0.9579, 0.25], ["O", "4c", 0, 0.8452, 0.25], ["O", "8e", 0.2179, 0, 0]], "relaxed_in": "r²SCAN", "starting_structure": "a guess, made by putting other elements into another crystal's structure, and relaxing or resizing it with learned potentials"}, "ground_state": {"method": "r²SCAN", "program": "dft", "energy_above_hull_meV_per_atom": 2, "magnetic_order": "none"}, "run_times": {"this_property": ["r²SCAN single point with band energies, 3 runs (12 atoms, 36 k-points): from 7 s (bands at 1 k-point) to 14 s (bands at 50 k-points) on 4 vCPUs (Intel Xeon), summing to 34 s.", "r²SCAN single point with band energies, 4 runs (12 atoms, 36 k-points): from 6 s (bands at 320 k-points) to 11 s (bands at 252 k-points) on 16 vCPUs, summing to 34 s.", "BoltzTraP2, band interpolation and Boltzmann transport (12 atoms, 3 bands, 588 irreducible k-points): 13 s on 4 vCPUs (AMD EPYC).", "Together these used 12 vCPU-minutes."]}}